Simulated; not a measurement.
{"formula": "BaNiIn3", "space_group": "I4mm", "property": "Bader charges", "method": {"name": "r²SCAN, with Bader's analysis of the density", "program": "our DFT code", "known_error": "In our tests on over 100 crystals, our DFT code's and VASP's mean charges of an element differed by 0.01 e in the median, and by about 0.3 e at most, in perchlorates, where our DFT code's match a calculation with all the electrons."}, "notes": ["Sites are numbered by element in the order of the structure's list, and are given only where an element's atoms differ by 0.05 e or more.", "A Bader charge is not an oxidation state: in a salt it's usually smaller, and in an alloy it also counts how the atoms share the space.", "Our own script averages the atoms' charges, and gives any maximum of the density on a bond between two like atoms of a non-metal or metalloid to those atoms.", "Electrons between the atoms, as in an electride, count as an atom's unless the density has a maximum there."], "values": {"mean_charges_e": {"Ba": 1.21, "Ni": -0.6, "In": -0.2}, "charges_of_unlike_sites_e": {"In1": -0.39, "In2": -0.11}, "mean_basin_volumes_Å3": {"Ba": 27.4, "Ni": 19.6, "In": 27.4}}, "structure": {"cell": {"a": 4.77, "c": 11.347}, "sites": [["Ba", "2a", 0, 0, 0], ["Ni", "2a", 0, 0, 0.3622], ["In", "2a", 0, 0, 0.5893], ["In", "4b", 0, 0.5, 0.263]], "relaxed_in": "r²SCAN", "starting_structure": "a guess, made by putting other elements into a known structure and scaling its cell"}, "ground_state": {"method": "r²SCAN", "program": "our DFT code", "energy_above_hull_meV_per_atom": 90, "magnetic_order": "none"}, "run_times": {"this_property": ["Our DFT code, r²SCAN single point with Bader charges (5 atoms, 864 k-points): 22 s on 4 vCPUs (AMD EPYC)."]}}